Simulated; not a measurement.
{"material": "amorphous Si₈₄Al₁₆ oxynitride with 19% N", "family": "silicate, aluminate and oxynitride glasses", "design": {"Al": 16, "Mg": 0, "Sr": 0, "La": 0, "Y": 0, "Sc": 0, "Ta": 0, "Ti": 0, "nitrogen": 19}, "nominal_atomic_percent": {"Si": 30.51, "Al": 5.81, "O": 51.58, "N": 12.1}, "method": "One small cell of this glass, which a learned potential quenched from the melt. r²SCAN in the DFT code relaxed the atoms without spin, in a cell whose volume the potential had set, and HSE06 was run on the result. A gap lies between a cell's highest filled and lowest empty levels at Γ, so tail and defect states count. The formation energy is from the elements' crystals and O₂ and N₂ molecules, with no correction. The quench is many orders of magnitude faster than any real melt's, and the glass has no hydrogen or pores, so a deposited film may be denser or lighter. This composition may crystallise, unmix or lose nitrogen when it is really melted.", "check_against_measurements": "None of these values has been checked against measurements.", "atoms_in_the_cell": {"Al": 5, "N": 9, "O": 40, "Si": 23}, "shows_crystalline_order": false, "formation_energy_ev_per_atom": -2.533, "r2scan_gap_ev": 3.684, "hse06_gap_ev": 4.651, "relaxation": {"converged": true, "steps": 5, "energy_change_ev": -0.098, "largest_force_left_ev_per_angstrom": 0.024}, "structure_from_the_learned_potential": {"cubic_cell_side_angstrom": 10.11, "positions_angstrom": {"Al": [[3.063, 7.261, 8.02], [4.11, 7.105, 4.403], [9.765, 5.882, 3.726], [7.122, 3.662, 3.709], [5.859, 7.917, 9.634]], "N": [[7.221, 6.89, 5.969], [0.07, 8.936, 0.123], [2.421, 2.701, 8.539], [8.779, 7.449, 3.392], [1.076, 4.963, 2.921], [9.489, 0.357, 2.592], [7.867, 2.124, 4.456], [8.216, 3.062, 2.171], [5.814, 6.798, 3.485]], "O": [[7.785, 2.812, 7.952], [0.507, 3.987, 9.192], [0.289, 2.634, 3.955], [8.782, 5.354, 7.625], [4.538, 5.791, 5.787], [7.687, 0.577, 6.668], [5.589, 0.792, 5.062], [4.339, 8.615, 5.277], [2.759, 8.243, 9.446], [2.313, 7.098, 4.38], [5.534, 3.829, 4.427], [8.359, 0.194, 9.014], [2.654, 5.575, 8.207], [6.311, 2.162, 0.419], [10.052, 1.654, 7.754], [3.356, 0.371, 3.72], [4.282, 3.296, 6.735], [1.996, 7.923, 6.823], [7.607, 4.42, 9.906], [7.803, 9.557, 4.422], [2.288, 2.383, 2.455], [6.088, 4.481, 1.909], [0.411, 1.599, 0.238], [8.079, 5.183, 4.058], [1.884, 9.898, 1.498], [5.605, 9.574, 10.015], [6.256, 4.997, 7.685], [7.59, 7.806, 9.516], [2.554, 4.742, 0.557], [5.007, 7.31, 7.953], [0.407, 8.976, 4.754], [1.689, 7.145, 1.475], [3.369, 0.857, 6.415], [9.286, 8.018, 7.665], [4.724, 1.443, 8.626], [5.325, 6.735, 0.672], [3.731, 5.807, 2.583], [10.072, 6.544, 5.606], [2.811, 3.807, 4.641], [4.119, 1.099, 1.195]], "Si": [[0.783, 2.376, 8.946], [5.23, 1.006, 10.105], [7.198, 0.776, 5.141], [2.132, 4.377, 9.121], [4.142, 0.086, 5.162], [2.23, 5.655, 1.866], [8.803, 6.736, 6.768], [3.67, 2.027, 7.552], [5.33, 5.97, 2.069], [7.108, 3.456, 1.002], [9.196, 9.078, 3.733], [7.645, 4.387, 8.297], [0.206, 0.251, 1.104], [9.034, 2.01, 3.225], [8.831, 8.722, 9.107], [7.359, 6.767, 4.169], [2.97, 0.943, 2.277], [5.805, 6.309, 6.851], [1.629, 3.446, 3.531], [1.265, 7.724, 5.425], [8.443, 1.336, 7.843], [4.271, 4.084, 5.345], [1.657, 8.373, 0.461]]}}, "structure_relaxed_by_dft": {"cubic_cell_side_angstrom": 10.11, "positions_angstrom": {"Al": [[3.053, 7.273, 8.025], [4.103, 7.088, 4.373], [9.746, 5.864, 3.691], [7.115, 3.655, 3.695], [5.873, 7.92, 9.641]], "N": [[7.225, 6.876, 5.97], [0.071, 8.925, 0.122], [2.416, 2.707, 8.531], [8.783, 7.446, 3.374], [1.083, 4.953, 2.905], [9.476, 0.36, 2.592], [7.859, 2.109, 4.438], [8.236, 3.099, 2.161], [5.815, 6.816, 3.475]], "O": [[7.762, 2.804, 7.983], [0.517, 3.98, 9.259], [0.28, 2.646, 3.955], [8.775, 5.349, 7.638], [4.531, 5.778, 5.776], [7.708, 0.576, 6.679], [5.602, 0.78, 5.098], [4.33, 8.602, 5.255], [2.773, 8.262, 9.458], [2.307, 7.105, 4.392], [5.524, 3.794, 4.423], [8.363, 0.187, 9.026], [2.596, 5.593, 8.205], [6.322, 2.161, 0.43], [10.042, 1.684, 7.772], [3.392, 0.367, 3.708], [4.29, 3.279, 6.732], [1.979, 7.959, 6.838], [7.575, 4.456, 9.904], [7.813, 9.534, 4.455], [2.287, 2.379, 2.436], [6.093, 4.49, 1.926], [0.404, 1.594, 0.25], [8.071, 5.187, 4.058], [1.87, 9.894, 1.494], [5.646, 9.587, 10.002], [6.246, 5.001, 7.688], [7.6, 7.778, 9.511], [2.583, 4.776, 0.551], [4.993, 7.3, 7.943], [0.415, 8.974, 4.741], [1.701, 7.158, 1.481], [3.369, 0.839, 6.42], [9.29, 8.012, 7.661], [4.75, 1.448, 8.609], [5.304, 6.744, 0.668], [3.733, 5.83, 2.604], [10.071, 6.546, 5.613], [2.811, 3.776, 4.634], [4.103, 1.083, 1.153]], "Si": [[0.782, 2.382, 8.958], [5.245, 1.012, 10.092], [7.212, 0.77, 5.153], [2.129, 4.382, 9.129], [4.153, 0.081, 5.164], [2.24, 5.669, 1.868], [8.806, 6.723, 6.771], [3.672, 2.017, 7.552], [5.336, 5.978, 2.063], [7.113, 3.474, 1.002], [9.195, 9.076, 3.74], [7.632, 4.386, 8.301], [0.187, 0.245, 1.103], [9.028, 2.015, 3.211], [8.829, 8.713, 9.099], [7.356, 6.772, 4.167], [2.988, 0.938, 2.265], [5.796, 6.302, 6.839], [1.624, 3.433, 3.52], [1.26, 7.734, 5.438], [8.444, 1.335, 7.859], [4.268, 4.062, 5.335], [1.677, 8.405, 0.475]]}}, "run_times": ["a learned potential's quench at 7 K/ps in LAMMPS, 4 melts to a run, 4 runs (399 to 402 atoms): 3,154 to 3,285 s each on 4 vCPUs (AMD EPYC).", "a learned potential's quench of 6 small cells in LAMMPS (80 atoms): 160 s on 4 vCPUs (AMD EPYC).", "r²SCAN relaxation, 6 runs (77 to 80 atoms): 17 to 71 s each on 16 vCPUs (AMD EPYC, Intel Xeon).", "r²SCAN single point, 6 runs (77 to 80 atoms): 5 to 16 s each on 16 vCPUs (AMD EPYC, Intel Xeon).", "HSE06 single point, 6 runs (77 to 80 atoms): 9 to 18 s each on 16 vCPUs (AMD EPYC, Intel Xeon)."]}